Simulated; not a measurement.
{"material": "Cmc2₁ Si₂N₂O(110) on R-3m RbErS₂(10-14)", "family": "junctions of semiconductors and insulators", "design": {"substrate": "RbErS2", "film": "Si2N2O", "fit": 1}, "method": "One abrupt interface between two stoichiometric slabs in vacuum, at 0 K, with the film strained to the substrate. Indices are on the axes of each space group's standard setting. Each crystal was relaxed beforehand in r²SCAN+rVV10 in VASP. The learned potential PET-MAD ranked its faces and endings, and with D3 chose the arrangement, and but for magnetic metals and some other magnets set the film's thinning and inner displacements and each slab's far face, which DFT holds as they are. r²SCAN+rVV10 in our DFT code (PAW, 480 eV, dipole correction) relaxed up to 6 Å on each side of the interface, and the same atoms of each slab alone, for up to three pairs of endings. The values are those of the pair with the highest work of separation less the cost of its two cuts, which is the potential's less what the bare slabs gain in DFT. Band edges are those of the unstrained bulk crystals in HSE06, plus any spin–orbit shift from r²SCAN in VASP, lined up by the atoms' potentials in each slab's middle, and followed to the interface along any field there.", "check_against_measurements": {"summary": "The valence offsets were compared with published measurements on 103 pairs, whatever face was measured, and the conduction offsets on 40, many of them derived from measured gaps. They were 0.91 and 0.93 eV off (root mean square). Half of the valence offsets were within 0.38 eV, but 19 missed by over 1 eV, and the worst by 3.9 eV. Sorted afterwards, those with a face that is said to be made neutral by a partly filled plane, or with a warning of a field, did no better than predicting no change, and those with a gap of over 6 eV were about 1.2 eV off. The work and the dipole are unchecked. About a fifth of the library was added after this comparison: most of its magnets, ordered alloys and semimetals, every crystal of over 24 atoms, and those with Pr, Nd or a noble gas.", "properties": {"valence offset": {"bar": "missed, with a mean error in a change of 0.92 eV, against a bar of 0.35 and 1.76 for predicting no change", "least_change_taken_as_resolved": "0.95 eV"}, "conduction offset": {"bar": "missed, with a mean error in a change of 0.70 eV, against a bar of 0.35 and 1.42 for predicting no change", "least_change_taken_as_resolved": "0.95 eV"}}}, "known_limit": "Where our DFT code holds a lanthanide's 4f shell in the core, it uses pslibrary's PAW files with an added f projector. That projector was set by agreement with VASP, so a repeat in VASP isn't wholly independent.", "warnings": ["The 4f electrons of Er are held in the core, as for a trivalent atom, by pslibrary's PAW files with an added f projector that was set by agreement with VASP.", "Nothing tests how far the two crystals would react in time, or whether this interface could be grown. Other faces, endings or oxygen contents can give very different values."], "caution": "Some of these results are doubtful; see the notes after them.", "substrate": {"formula": "RbErS2", "space_group": "R-3m", "lattice_lengths_A": [3.999, 3.999, 22.825], "face": "(10-14)", "cells_in_the_ending": 1, "outer_planes_before_relaxing": "RbErS, S at 0.5 Å, RbErS at 3.1 Å", "on_the_relaxed_bare_face": "each element's outermost atom lies at a depth of 0.0 Å for Rb, 0.1 Å for S and 0.5 Å for Er", "hse06_gap_eV": 3.16, "r2scan_rvv10_gap_without_spin_orbit_coupling_eV": 2.63, "spin_orbit_coupling_included": true, "bare_ionisation_energy_eV": 5.13, "bare_electron_affinity_eV": 1.96}, "film": {"formula": "Si2N2O", "space_group": "Cmc2_1", "lattice_lengths_A": [8.874, 5.489, 4.849], "face": "(110)", "cells_in_the_ending": 1, "outer_planes_before_relaxing": "SiN, O at 0.6 Å, N at 1.2 Å, Si₂ at 1.6 Å", "on_the_relaxed_bare_face": "each element's outermost atom lies at a depth of 0.0 Å for N, 0.4 Å for Si and 0.6 Å for O", "note": "The lattice lengths are the unstrained crystal's, and the bare levels the strained film's.", "hse06_gap_eV": 6.65, "r2scan_rvv10_gap_without_spin_orbit_coupling_eV": 5.54, "spin_orbit_coupling_included": false, "bare_ionisation_energy_eV": 8.01, "bare_electron_affinity_eV": 1.36}, "fit": "4 cells of Si₂N₂O(110) on 3 of RbErS₂(10-14), with [001] along [3-2-1-1], in 106.8 Å² and 244 atoms; the film is strained by +4.9% and +0.6% in the plane and −2.3% along its normal", "values": {"valence_offset_eV": -1.14, "conduction_offset_eV": 2.35, "work_of_separation_J_per_m2": 1.06, "shortest_distance_across_A": 2.18, "interface_dipole_eV": 1.74, "alignment": "straddling (type I), with the lower conduction edge in RbErS₂ and the higher valence edge in RbErS₂"}, "standard_errors": {}, "definitions": {"valence_offset_eV": "The film's valence edge less the substrate's.", "conduction_offset_eV": "The film's conduction edge less the substrate's.", "work_of_separation_J_per_m2": "The energy to part the interface into two relaxed slabs, with the film still strained.", "shortest_distance_across_A": "The shortest distance between an atom of the substrate and one of the film.", "interface_dipole_eV": "How far joining raises the film's levels against the substrate's, from where a common vacuum level puts them."}, "search": ["the learned potential PET-MAD, with D3's dispersion, relaxed 32 placings, and has a work of separation of 1.04 J/m² for this one", "RbErS₂ ends, before relaxing and in one cell of its face, in RbErS, S at 0.5 Å, RbErS at 3.1 Å", "Si₂N₂O ends, before relaxing and in one cell of its face, in SiN, O at 0.6 Å, N at 1.2 Å, Si₂ at 1.6 Å", "the potential has no spin, and was given Y in place of Er"], "other_endings": [], "bonding": "shortest distance across 2.18 Å (Si–S, the film's atom first); contacts within 1.17 times their covalent radii and 0.7 Å of both atoms' shortest: Si–S 2.8 per nm² at 2.18–2.28 Å, N–Er 1.9 per nm² at 2.29–2.30 Å, O–Er 0.9 per nm² at 2.85 Å, N–Rb 4.7 per nm² at 2.91–3.11 Å, O–Rb 0.9 per nm² at 3.02 Å, Si–Rb 3.7 per nm² at 3.18–3.65 Å", "structure": {"cell_A": [[3.999, 8.9, 0.0], [-7.999, 8.9, 0.0], [0.0, 0.0, 50.4]], "symbols": "S Rb Er S S Rb Er S S Rb Er S S Rb Er S S Rb Er S S Rb Er S S Rb Er S S Rb Er S S Rb Er S S Rb Er S S Rb Er S S Rb Er S S Rb Er S S Rb Er S S Rb Er S S Rb Er S S Rb Er S S Rb Er S S Rb Er S S Rb Er S S Rb Er S N Si O N Si Si N O Si N N Si O N Si Si N O Si N N Si O N Si Si N O Si N N Si O N Si Si N O Si N N Si O N Si Si N O Si N N Si O N Si Si N O Si N N Si O N Si Si N O Si N N Si O N Si Si N O Si N N Si O N Si Si N O Si N N Si O N Si Si N O Si N N Si O N Si Si N O Si N N Si O N Si Si N O Si N N Si O N Si Si N O Si N N Si O N Si Si N O Si N N Si O N Si Si N O Si N N Si O N Si Si N O Si N", "substrate_atoms": 84, "positions_from_the_learned_potential_A": [[-2.0, 9.52, 6.64], [-3.99, 6.87, 6.59], [-0.0, 11.25, 7.08], [-2.0, 13.17, 7.07], [-4.0, 11.35, 9.73], [-6.0, 8.73, 9.82], [-2.0, 13.26, 9.83], [-4.0, 6.2, 10.04], [-2.0, 13.21, 12.62], [-0.0, 10.61, 12.85], [-4.0, 6.16, 12.85], [-6.0, 8.01, 13.08], [-4.0, 15.01, 15.58], [-2.0, 12.41, 15.81], [-6.0, 7.96, 15.81], [-0.0, 9.81, 16.04], [-6.0, 7.91, 18.54], [-4.0, 5.31, 18.77], [-0.0, 9.76, 18.77], [-2.0, 11.6, 19.0], [-3.96, 9.72, 21.55], [-5.98, 7.16, 21.7], [-1.95, 11.55, 21.7], [-4.04, 4.58, 21.97], [-1.73, 11.68, 24.96], [-4.14, 9.22, 25.15], [-3.92, 13.35, 24.75], [-2.24, 15.32, 24.72], [-6.0, 9.52, 6.64], [-3.99, 15.77, 6.59], [-4.0, 11.25, 7.08], [-6.0, 13.17, 7.07], [0.0, 2.45, 9.73], [2.0, 8.73, 9.82], [-6.0, 13.26, 9.83], [-4.0, 15.1, 10.04], [-6.0, 13.21, 12.62], [-4.0, 10.61, 12.85], [-4.0, 15.06, 12.85], [2.0, 8.01, 13.08], [0.0, 6.11, 15.58], [-6.0, 12.41, 15.81], [2.0, 7.96, 15.81], [-4.0, 9.81, 16.04], [2.0, 7.91, 18.54], [-4.0, 14.21, 18.77], [-4.0, 9.76, 18.77], [-6.0, 11.6, 19.0], [-0.04, 0.8, 21.51], [1.98, 7.11, 21.88], [-6.01, 11.56, 21.74], [-3.96, 13.39, 22.04], [-5.96, 11.42, 24.37], [3.87, 8.92, 24.61], [-0.04, 4.06, 24.83], [1.87, 5.92, 25.27], [2.0, 9.52, 6.64], [0.01, 6.87, 6.59], [-0.0, 2.35, 7.08], [-2.0, 4.27, 7.07], [0.0, 11.35, 9.73], [-2.0, 8.73, 9.82], [-2.0, 4.36, 9.83], [-0.0, 6.2, 10.04], [-2.0, 4.31, 12.62], [-0.0, 1.71, 12.85], [-0.0, 6.16, 12.85], [-2.0, 8.01, 13.08], [-4.0, 6.11, 15.58], [-2.0, 3.51, 15.81], [-2.0, 7.96, 15.81], [-0.0, 0.91, 16.04], [-2.0, 7.91, 18.54], [-0.0, 5.31, 18.77], [-0.0, 0.86, 18.77], [-2.0, 2.7, 19.0], [-0.0, 9.7, 21.56], [-2.0, 7.18, 21.85], [-2.05, 2.71, 21.79], [-0.02, 4.55, 22.06], [-2.21, 2.67, 24.51], [0.18, 8.76, 25.68], [-4.07, 4.87, 24.81], [-2.25, 6.81, 25.07], [0.8, 6.08, 43.81], [1.04, 7.6, 43.35], [-0.12, 8.7, 43.24], [2.56, 7.97, 42.69], [3.02, 9.63, 42.43], [-1.4, 8.89, 42.18], [-5.29, 14.12, 41.87], [-0.02, 5.79, 41.27], [0.47, 10.72, 40.81], [-0.61, 9.38, 40.72], [-1.34, 7.03, 39.27], [-1.04, 8.72, 39.18], [2.64, 7.31, 38.67], [0.36, 8.93, 38.15], [0.81, 10.57, 37.81], [1.4, 7.63, 37.63], [0.47, 6.21, 37.29], [-2.26, 6.82, 36.78], [3.25, 9.48, 36.25], [2.17, 8.13, 36.16], [1.44, 5.79, 34.72], [1.73, 7.49, 34.63], [0.4, 8.31, 34.11], [3.12, 7.7, 33.59], [3.58, 9.34, 33.25], [-0.83, 8.63, 33.07], [-1.76, 7.2, 32.73], [0.51, 5.59, 32.22], [1.01, 10.48, 31.7], [-0.04, 9.14, 31.63], [-0.71, 6.79, 30.24], [-0.53, 8.49, 30.12], [-4.78, 16.05, 29.64], [0.84, 8.74, 29.03], [1.3, 10.39, 28.68], [1.97, 7.45, 28.57], [1.11, 5.99, 28.32], [-1.55, 6.66, 27.8], [3.79, 9.09, 27.78], [2.77, 7.99, 27.19], [-1.2, 1.63, 43.81], [-0.96, 3.15, 43.35], [-2.12, 4.25, 43.24], [0.56, 3.52, 42.69], [1.02, 5.18, 42.43], [-3.4, 4.44, 42.18], [-7.29, 9.67, 41.87], [1.98, 10.24, 41.27], [-1.53, 6.27, 40.81], [-2.61, 4.93, 40.72], [0.66, 11.48, 39.27], [-3.04, 4.27, 39.18], [0.64, 2.86, 38.67], [-1.64, 4.48, 38.15], [-1.19, 6.12, 37.81], [-0.6, 3.18, 37.63], [-1.53, 1.76, 37.29], [-0.26, 11.27, 36.78], [1.25, 5.03, 36.25], [0.17, 3.68, 36.16], [-0.56, 1.34, 34.72], [-0.27, 3.04, 34.63], [-1.6, 3.86, 34.11], [1.12, 3.25, 33.59], [1.58, 4.89, 33.25], [-2.83, 4.18, 33.07], [0.24, 11.65, 32.73], [2.51, 10.04, 32.22], [-0.98, 6.02, 31.73], [-2.06, 4.69, 31.62], [1.18, 11.25, 30.16], [-2.52, 4.05, 30.1], [-6.77, 11.5, 29.45], [-1.09, 4.27, 29.11], [-0.55, 5.88, 28.82], [-0.02, 3.06, 28.47], [-0.97, 1.61, 28.23], [0.3, 11.11, 27.56], [1.77, 4.87, 27.18], [0.6, 3.69, 27.02], [-2.2, 12.76, 43.81], [-1.96, 14.28, 43.35], [-3.12, 15.38, 43.24], [-4.44, 5.75, 42.69], [-3.98, 7.4, 42.43], [-4.4, 15.57, 42.18], [-0.29, 11.89, 41.87], [-3.02, 12.47, 41.27], [-6.53, 8.49, 40.81], [-3.61, 16.05, 40.72], [-4.34, 13.7, 39.27], [-4.04, 15.4, 39.18], [-4.36, 5.09, 38.67], [-2.64, 15.6, 38.15], [-6.19, 8.34, 37.81], [-1.6, 14.31, 37.63], [-2.53, 12.88, 37.29], [-5.26, 13.5, 36.78], [-3.75, 7.26, 36.25], [-4.83, 5.91, 36.16], [-1.55, 12.47, 34.72], [-1.27, 14.17, 34.63], [-2.6, 14.98, 34.11], [-3.88, 5.47, 33.59], [-3.42, 7.11, 33.25], [-3.83, 15.3, 33.07], [-4.76, 13.87, 32.73], [-2.49, 12.27, 32.22], [-5.97, 8.24, 31.69], [-3.02, 15.77, 31.6], [-3.81, 13.44, 30.09], [-3.46, 15.14, 30.05], [-3.9, 4.79, 29.63], [-2.09, 15.32, 28.96], [-5.54, 8.02, 28.67], [-1.0, 13.99, 28.43], [-2.0, 12.6, 28.07], [-4.66, 13.24, 27.46], [-3.05, 6.77, 27.15], [-4.07, 5.45, 27.07], [-4.2, 8.31, 43.81], [-3.96, 9.83, 43.35], [-5.12, 10.93, 43.24], [-2.44, 10.2, 42.69], [-1.98, 11.85, 42.43], [-6.4, 11.12, 42.18], [-2.29, 7.44, 41.87], [-5.02, 8.02, 41.27], [-4.53, 12.94, 40.81], [-5.61, 11.6, 40.72], [-6.34, 9.25, 39.27], [-6.04, 10.95, 39.18], [-2.36, 9.54, 38.67], [-4.64, 11.15, 38.15], [-4.19, 12.79, 37.81], [-3.6, 9.86, 37.63], [-4.52, 8.43, 37.29], [-7.26, 9.05, 36.78], [-1.75, 11.71, 36.25], [-2.83, 10.36, 36.16], [-3.55, 8.02, 34.72], [-3.27, 9.72, 34.63], [-4.6, 10.53, 34.11], [-1.88, 9.92, 33.59], [-1.42, 11.56, 33.25], [-5.83, 10.85, 33.07], [-6.76, 9.42, 32.73], [-4.49, 7.82, 32.22], [-3.99, 12.69, 31.67], [-5.06, 11.34, 31.58], [-5.73, 8.96, 30.13], [-5.46, 10.68, 30.02], [-1.96, 9.18, 29.75], [-4.09, 10.86, 28.96], [-3.64, 12.5, 28.63], [-2.99, 9.51, 28.5], [-3.93, 8.07, 28.03], [-6.61, 8.92, 27.68], [-1.32, 11.29, 27.14], [-2.12, 9.87, 27.16]], "relaxed_positions_A": [[-2.0, 9.52, 6.64], [-3.99, 6.87, 6.59], [0.0, 11.25, 7.08], [-2.0, 13.17, 7.07], [-4.0, 11.35, 9.73], [-6.0, 8.73, 9.82], [-2.0, 13.26, 9.83], [-4.0, 6.2, 10.04], [-2.0, 13.21, 12.62], [0.0, 10.61, 12.85], [-4.0, 6.16, 12.85], [-6.0, 8.01, 13.08], [-4.0, 15.01, 15.58], [-2.0, 12.41, 15.81], [-6.0, 7.96, 15.81], [0.0, 9.81, 16.04], [-6.0, 7.91, 18.54], [-4.0, 5.31, 18.77], [0.0, 9.76, 18.77], [-2.0, 11.6, 19.0], [-3.95, 9.75, 21.51], [-5.96, 7.17, 21.71], [-1.94, 11.55, 21.64], [-4.04, 4.55, 21.97], [-1.76, 11.69, 24.93], [-4.13, 9.23, 25.14], [-3.92, 13.34, 24.68], [-2.26, 15.28, 24.73], [-6.0, 9.52, 6.64], [-3.99, 15.77, 6.59], [-4.0, 11.25, 7.08], [-6.0, 13.17, 7.07], [0.0, 2.45, 9.73], [2.0, 8.73, 9.82], [-6.0, 13.26, 9.83], [-4.0, 15.1, 10.04], [-6.0, 13.21, 12.62], [-4.0, 10.61, 12.85], [-4.0, 15.06, 12.85], [2.0, 8.01, 13.08], [0.0, 6.11, 15.58], [-6.0, 12.41, 15.81], [2.0, 7.96, 15.81], [-4.0, 9.81, 16.04], [2.0, 7.91, 18.54], [-4.0, 14.21, 18.77], [-4.0, 9.76, 18.77], [-6.0, 11.6, 19.0], [-0.04, 0.83, 21.47], [1.97, 7.11, 21.85], [-6.01, 11.55, 21.7], [-3.96, 13.36, 22.02], [-5.97, 11.41, 24.32], [3.84, 8.88, 24.55], [-0.01, 4.02, 24.78], [1.89, 5.88, 25.21], [2.0, 9.52, 6.64], [0.01, 6.87, 6.59], [0.0, 2.35, 7.08], [-2.0, 4.27, 7.07], [0.0, 11.35, 9.73], [-2.0, 8.73, 9.82], [-2.0, 4.36, 9.83], [-0.0, 6.2, 10.04], [-2.0, 4.31, 12.62], [0.0, 1.71, 12.85], [0.0, 6.16, 12.85], [-2.0, 8.01, 13.08], [-4.0, 6.11, 15.58], [-2.0, 3.51, 15.81], [-2.0, 7.96, 15.81], [0.0, 0.91, 16.04], [-2.0, 7.91, 18.54], [0.0, 5.31, 18.77], [0.0, 0.86, 18.77], [-2.0, 2.7, 19.0], [-0.01, 9.72, 21.53], [-2.0, 7.18, 21.83], [-2.05, 2.71, 21.77], [-0.01, 4.51, 22.03], [-2.2, 2.69, 24.48], [0.17, 8.74, 25.64], [-4.08, 4.84, 24.81], [-2.28, 6.78, 25.02], [0.81, 6.07, 43.78], [1.05, 7.59, 43.32], [-0.12, 8.69, 43.21], [2.56, 7.96, 42.66], [3.02, 9.62, 42.4], [-1.4, 8.88, 42.15], [-5.29, 14.11, 41.84], [-0.02, 5.78, 41.24], [0.48, 10.71, 40.78], [-0.61, 9.36, 40.69], [-1.34, 7.02, 39.24], [-1.03, 8.71, 39.15], [2.64, 7.3, 38.64], [0.36, 8.92, 38.12], [0.81, 10.56, 37.78], [1.41, 7.62, 37.6], [0.48, 6.19, 37.26], [-2.25, 6.81, 36.75], [3.25, 9.47, 36.22], [2.18, 8.12, 36.13], [1.45, 5.78, 34.68], [1.74, 7.48, 34.59], [0.41, 8.29, 34.08], [3.13, 7.68, 33.56], [3.58, 9.32, 33.22], [-0.83, 8.61, 33.04], [-1.75, 7.19, 32.7], [0.51, 5.58, 32.18], [1.02, 10.47, 31.66], [-0.04, 9.13, 31.59], [-0.71, 6.78, 30.2], [-0.53, 8.47, 30.08], [-4.79, 16.03, 29.61], [0.84, 8.73, 28.98], [1.3, 10.38, 28.64], [1.97, 7.44, 28.53], [1.11, 5.98, 28.27], [-1.55, 6.65, 27.75], [3.79, 9.07, 27.72], [2.78, 7.96, 27.15], [-1.19, 1.62, 43.78], [-0.95, 3.14, 43.32], [-2.12, 4.24, 43.21], [0.56, 3.51, 42.66], [1.02, 5.17, 42.4], [-3.4, 4.43, 42.15], [-7.29, 9.66, 41.84], [1.98, 10.23, 41.24], [-1.52, 6.26, 40.78], [-2.61, 4.91, 40.69], [0.66, 11.47, 39.24], [-3.03, 4.26, 39.15], [0.64, 2.85, 38.64], [-1.64, 4.47, 38.12], [-1.19, 6.11, 37.78], [-0.59, 3.17, 37.6], [-1.52, 1.74, 37.26], [-0.25, 11.26, 36.75], [1.25, 5.02, 36.22], [0.18, 3.67, 36.13], [-0.55, 1.33, 34.68], [-0.26, 3.03, 34.59], [-1.59, 3.84, 34.08], [1.13, 3.24, 33.56], [1.58, 4.87, 33.22], [-2.83, 4.16, 33.04], [0.25, 11.64, 32.7], [2.51, 10.03, 32.18], [-0.98, 6.01, 31.69], [-2.06, 4.67, 31.59], [1.19, 11.24, 30.12], [-2.52, 4.04, 30.06], [-6.77, 11.49, 29.4], [-1.09, 4.26, 29.06], [-0.56, 5.87, 28.77], [-0.02, 3.05, 28.41], [-0.97, 1.6, 28.18], [0.31, 11.1, 27.52], [1.77, 4.86, 27.13], [0.59, 3.67, 26.96], [-2.19, 12.75, 43.78], [-1.95, 14.26, 43.32], [-3.12, 15.37, 43.21], [-4.44, 5.74, 42.66], [-3.97, 7.39, 42.4], [-4.4, 15.56, 42.15], [-0.29, 11.88, 41.84], [-3.02, 12.46, 41.24], [-6.52, 8.48, 40.78], [-3.61, 16.04, 40.69], [-4.33, 13.69, 39.24], [-4.03, 15.38, 39.15], [-4.36, 5.08, 38.64], [-2.64, 15.59, 38.12], [-6.18, 8.33, 37.78], [-1.59, 14.3, 37.6], [-2.52, 12.87, 37.26], [-5.25, 13.49, 36.75], [-3.75, 7.24, 36.22], [-4.82, 5.9, 36.13], [-1.55, 12.46, 34.68], [-1.26, 14.15, 34.59], [-2.59, 14.97, 34.08], [-3.87, 5.46, 33.56], [-3.42, 7.1, 33.22], [-3.83, 15.29, 33.04], [-4.75, 13.86, 32.7], [-2.49, 12.25, 32.18], [-5.97, 8.23, 31.65], [-3.02, 15.76, 31.57], [-3.81, 13.42, 30.06], [-3.46, 15.13, 30.02], [-3.89, 4.79, 29.59], [-2.09, 15.31, 28.92], [-5.54, 8.02, 28.63], [-1.0, 13.98, 28.39], [-2.0, 12.59, 28.05], [-4.66, 13.22, 27.43], [-3.05, 6.76, 27.11], [-4.07, 5.43, 27.03], [-4.19, 8.3, 43.78], [-3.95, 9.81, 43.32], [-5.12, 10.92, 43.21], [-2.44, 10.19, 42.66], [-1.98, 11.84, 42.4], [-6.4, 11.11, 42.15], [-2.29, 7.43, 41.84], [-5.02, 8.01, 41.24], [-4.52, 12.93, 40.78], [-5.61, 11.59, 40.69], [-6.33, 9.24, 39.24], [-6.03, 10.93, 39.15], [-2.36, 9.53, 38.64], [-4.64, 11.14, 38.12], [-4.18, 12.78, 37.78], [-3.59, 9.85, 37.6], [-4.52, 8.42, 37.26], [-7.25, 9.04, 36.75], [-1.75, 11.69, 36.22], [-2.82, 10.35, 36.13], [-3.55, 8.01, 34.68], [-3.26, 9.7, 34.59], [-4.59, 10.52, 34.08], [-1.87, 9.91, 33.56], [-1.42, 11.55, 33.22], [-5.82, 10.84, 33.04], [-6.75, 9.41, 32.7], [-4.49, 7.8, 32.18], [-3.98, 12.68, 31.64], [-5.07, 11.33, 31.54], [-5.74, 8.95, 30.09], [-5.47, 10.67, 29.99], [-1.97, 9.16, 29.72], [-4.09, 10.85, 28.93], [-3.65, 12.49, 28.59], [-2.99, 9.5, 28.47], [-3.93, 8.06, 28.0], [-6.61, 8.91, 27.64], [-1.31, 11.28, 27.12], [-2.11, 9.86, 27.14]], "largest_force_eV_per_A": 0.017}, "notes_on_the_results": {"warnings": ["The crystals have begun to react or mix, and the values include that. These atoms have lost at least half of their shortest bonds to their own crystal, and are bonded to the other: 1 S of RbErS₂ (from Er to Si)."]}, "run_times": ["structure search with the learned potential PET-MAD and D3 (244 atoms): 681 s on 16 vCPUs (AMD EPYC).", "r²SCAN+rVV10 potentials and edges of a bulk crystal in our DFT code, 2 runs (4 to 10 atoms): 11 to 12 s each on 16 vCPUs (AMD EPYC, Intel Xeon).", "HSE06 band edges of a bulk crystal in our DFT code (4 atoms): 19 s on 16 vCPUs (AMD EPYC).", "HSE06 band edges of a bulk crystal in our DFT code (10 atoms): 7 s on 16 vCPUs (AMD EPYC).", "r²SCAN+rVV10 relaxation of a slab in our DFT code, 3 runs (84 to 244 atoms): 126 to 475 s each on 16 vCPUs (AMD EPYC).", "r²SCAN+rVV10 single point of a slab in our DFT code, 3 runs (84 to 244 atoms): 71 to 415 s each on 16 vCPUs (Intel Xeon)."]}